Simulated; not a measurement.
{"film": "amorphous Ga–Zn oxide (Ga:Zn = 1:2)", "defect": "one F in place of an O", "series": "F atoms in place of O in amorphous Ga–Zn oxide (Ga:Zn = 1:2), from site to site", "method": "Plane-wave PAW DFT in our DFT code, at the one k-point (¼, ¼, ¼) and at the film's own fixed lattice. r²SCAN found the structures, with the middle of a smooth cutoff at 330 eV in the searches and then at 540 eV. HSE06, DD-PBE0 and HISS are single points at those structures, at 510 eV. DD-PBE0 has 1/ε∞ = 0.302 of exact exchange, by the film's calculated ε∞, and HISS is a double range-separated hybrid. An even number of electrons was relaxed without spin, and then tested for a lower magnetic state in r²SCAN, but not in the hybrids. \"HSE06, relaxed\" is no single point, but has each structure converged again in HSE06. At each charge DFT relaxed starting structures about the site. Where a first round of those gave a form of the wanted sort, with an even number of electrons, a learned potential proposed more. The lowest form of that sort was taken, which needn't be the lowest in the cell. Where hops were searched, it then settled, step by step, into any lower minimum that it reaches with its charge kept, either over less than 0.2 eV or, if that minimum is no hop away, by a way no higher than its lowest hop. The film wasn't annealed about it. At +1 it's the ion F⁻ at the chosen O's site, or within 2.5 Å of it. At −1, r²SCAN searched for a form that traps two further electrons on metals, of which one lies within 4.2 Å of that site or of the ion. Where there is none, or the level (+1/−1) lies over the conduction edge, it's a shallow donor as far as this search shows, and any such trap is at most metastable. Its starts had the ion at or beside its site, so that form and level are for an ion that has had no time to diffuse away. Parting into a neutral vacancy and a distant ion is often lower, and is estimated apart, where both were calculated. That adds the vacancy's formation energy to that of the added ion that is its cell's lowest in r²SCAN, with no interaction or barrier. Charge 0 wasn't searched, since all three traps of one electron that we tested gave it to the band in a larger cell. A hop moves the defect by over 1.5 Å, or changes which anions are bonded to each other. It keeps its charge all the way, and in r²SCAN has a barrier back of at least 0.15 eV. Ways on which the charge leaves for a band weren't aimed at, and don't count. A move of under 2.5 Å counts only if the ion both loses a metal and gains one. Changing places with an O was hardly searched. A hop may only cross the void that it's in, and leaving that can take several times as much, so the lowest doesn't show how mobile it is. Its hops were aimed at places between the film's atoms. Most leave its own site vacant, though an O may move in. Those by way of a second vacancy, which may be far lower, weren't searched. A hop's barrier is r²SCAN's highest saddle over the start, with no zero-point energy or correction for images. Where it has several, those within 0.1 eV of that one were tested too, and some lower ones, as where its prefactor is large. Its rate adds the waiting time over any of them that lengthens the wait by a quarter or more in some method. An untested one may still be the slowest. A rate is along that one way, and counts no time in any minimum but the start. A hop's end may fall further. A single hop may be undone, so these aren't the activation energies of diffusion. Climbing-image nudged elastic bands (NEBs) ran towards the likeliest neighbouring minima. A saddle was sought at each hump, and any that converged was relaxed down both sides, until saddles, or NEBs with no hump, joined the two ends, or a few rounds had run. The lowest hops found are given, with each sort of end in turn. Rates are from harmonic transition-state theory with quantum modes and no thermal expansion, times Skodje and Truhlar's tunnelling factor for a parabolic barrier. A prefactor is one saddle's rate divided by exp(−barrier/kT), so it includes the zero-point energy, which the barrier leaves out. Every method's rate has r²SCAN's prefactor, in which any other mode within 15 cm⁻¹ of zero counts as 15. The modes are the whole cell's, at the lower cutoff. Structures and charges are r²SCAN's. A way that was still unjoined after a few rounds of NEBs was dropped, unless those put it under every joined hop, in which case more were run. In, Ga and Zn count as bonded to O, F or N within 2.65, 2.35 and 2.5 Å, and to Cl within 0.35 more. Two anions are bonded within 2.1 Å, or 2.3 with Cl. A metal's count of O leaves out an added O₂. Its bond to O is broken or made if it passes that length by 0.15 Å on both sides.", "film's_making": "The film is modelled by 7 cubic, periodic and stoichiometric cells of 156 atoms, with no surface and no hydrogen of their own. A learned potential cooled each from a melt, at 30 K/ps from 1,900 to 700 K, at no pressure. Most compositions were cooled more slowly, but those like this one then tend to crystallise. 1 more of this film's cells was dropped for beginning to crystallise. r²SCAN relaxed the cells to zero pressure, though a cube keeps a shear stress of about 1 GPa, and aged them: it put a vacancy (neutral, and +2) or a proton at each O, or a hydride beside each metal atom, relaxed, undid that and relaxed again, and kept any form that was over 0.04 eV lower with no O–O or metal–metal bond. A wider search can still find lower ones. A sputtered or ALD film isn't made so, and its structure may differ.", "known_errors": "At 14 sites of seven such defects in two compositions, r²SCAN's search was repeated with about twice the starts and paths. Two, of F and Cl in an O's place, found lower starts and hadn't ended. Of the others' 14 lowest barriers, eight stayed within 0.05 eV, and six fell, by 3 to 23%, so a lower hop is often missed. Converged again in cells four times as large, in r²SCAN at the lower cutoff, 13 barriers moved by 0.06 eV (root mean square; 4% of their mean), and one of them by about 20%. Another, which moves 26 atoms, didn't converge there. At the same structures, 94 r²SCAN barriers, none of them O₂'s, differed in VASP by 0.05 eV (root mean square; 4% of their mean), and the oxide ion's by 9%. Against the RPA at the same structures, 131 barriers of F, Cl, N₂ and the oxide ion differed by 8% in r²SCAN, 4% in HSE06, 5% in DD-PBE0 and 14% in HISS (root mean squares, over their mean of 1.3 eV). These defects' prefactors weren't tested, and nor was the harmonic approximation.", "lab_check": "We know of no measured barrier or rate that is surely this defect's, so these values are unchecked.", "cell": {"atoms": "Ga24 Zn48 O84", "side_Å": 12.54, "film's_density_g/cm³": 5.14}, "site": "cell 6, site 73 (GaZn2), an O that was chosen at random, apart from its cell's others", "charges": [{"charge": "+1", "start": {"it_is": "a fluoride ion", "its_anions": [{"atom": "F", "its_metals_(and_how_many_O_each_has)": "Ga at 1.92 Å (3 O), Zn at 2.15 Å (3 O), Zn at 2.34 Å (3 O)", "Bader_charge_e": -0.8}]}, "search": "18 relaxations at neighbouring places, 9 NEBs and 6 saddles, some of which may be the same", "hops": [{"hop": "F moves to another place", "its_move_Å": 2.43, "its_metals": {"kept": "Zn", "lost": "GaZn", "gained": "Ga"}, "from_its_site_at_the_start_and_the_end_Å": [0.1, 2.4], "an_O_ends_within_1_Å_of_where_it_was": false, "saddles_on_the_way": 2, "film's_change": {"furthest_move": "F by 2.43 Å", "move_over_0.5_Å": "1 F, 1 Zn and 1 Ga", "bonds_broken": "1 Ga–O and 1 Zn–O", "bonds_made": "3 Zn–O"}, "saddle": {"its_unstable_mode_moves_most": "F", "its_anions": [{"atom": "F", "its_metals_(and_how_many_O_each_has)": "Zn at 1.94 Å (3 O)", "Bader_charge_e": -0.81}], "atoms_within_3.5_Å_of_the_moving_F_xyz": "F 0.00 0.00 0.00; Zn 1.65 1.02 -0.09; Zn -2.48 0.77 -0.13; Ga 1.16 -1.67 -1.63; O 2.30 -0.26 -1.62; O -1.69 2.10 -1.24; O -0.31 -1.54 -2.66; O 1.17 2.87 -0.47; O -2.92 -0.96 -0.82; O 1.27 -2.93 -0.33; O 3.14 0.28 0.99; Zn -0.63 3.28 -0.14; Ga -2.08 -1.25 -2.39; O -2.89 0.64 1.73", "imaginary_wavenumber_cm⁻¹": 134}, "end": {"it_is": "a fluoride ion", "its_anions": [{"atom": "F", "its_metals_(and_how_many_O_each_has)": "Ga at 1.90 Å (3 O), Zn at 2.12 Å (3 O)", "Bader_charge_e": -0.79}]}, "end_over_the_start_eV": {"r²SCAN": 1.1, "HSE06": 1.12, "DD-PBE0": 1.15, "HISS": 1.23, "HSE06, relaxed": 1.12}, "barrier_eV": {"r²SCAN": 1.49, "HSE06": 1.51, "DD-PBE0": 1.56, "HISS": 1.66, "HSE06, relaxed": 1.51}, "barrier's_range_across_methods": {"eV": 0.17, "percent_of_their_mean": 11}, "zero-point_change_eV": -0.05, "rates": {"100 °C": {"prefactor_THz": 280.0, "log10_of_the_rate_per_second": {"r²SCAN": -5.6, "HSE06": -6.0, "DD-PBE0": -6.6, "HISS": -7.9, "HSE06, relaxed": -6.0}, "range_in_decades": 2.3}, "250 °C": {"prefactor_THz": 250.0, "log10_of_the_rate_per_second": {"r²SCAN": 0.1, "HSE06": -0.2, "DD-PBE0": -0.6, "HISS": -1.6, "HSE06, relaxed": -0.2}, "range_in_decades": 1.6}, "400 °C": {"prefactor_THz": 230.0, "log10_of_the_rate_per_second": {"r²SCAN": 3.2, "HSE06": 3.0, "DD-PBE0": 2.7, "HISS": 2.0, "HSE06, relaxed": 3.0}, "range_in_decades": 1.3}}}], "barriers_of_the_other_hops_that_were_found,_in_r²SCAN_at_the_lower_cutoff_eV": [2.3, 2.52]}], "note_on_the_runs": "A run of rough relaxations has up to four, with the time of all and the steps of the longest.", "run_times": ["rough r²SCAN relaxations of a search, in our DFT code, 5 runs (156 atoms): 224 to 2,035 s each on 4 vCPUs (AMD EPYC, Intel Xeon).", "rough r²SCAN bands, with their saddles and descents, in our DFT code, 9 runs (156 atoms): 221 to 2,218 s each on 4 vCPUs (AMD EPYC, AMD EPYC 9755, Intel Xeon).", "r²SCAN saddle search and single point, in our DFT code (156 atoms): 161 s on 8 vCPUs (AMD EPYC).", "single points in HSE06, DD-PBE0, HISS, with the search for lower states, in our DFT code (156 atoms): 1,568 s on 16 vCPUs (Intel Xeon).", "HSE06 saddle search and single point, in our DFT code (156 atoms): 1,298 s on 16 vCPUs (Intel Xeon).", "r²SCAN relaxation and single point, in our DFT code (156 atoms): 166 s on 8 vCPUs (AMD EPYC).", "single points in HSE06, DD-PBE0, HISS, with the search for lower states, in our DFT code (156 atoms): 65 s on one H100.", "HSE06 relaxation and single point, in our DFT code (156 atoms): 1,034 s on 16 vCPUs (Intel Xeon).", "the whole cell's rough r²SCAN force constants, by finite differences, in our DFT code, 2 runs (156 atoms): 165 to 167 s each on one H100."]}